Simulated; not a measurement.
{"formula": "Hf2O(AsO4)2", "space_group": "C2/m", "property": "infrared spectrum", "method": {"name": "r²SCAN, from the harmonic vibrations at Γ and the Born charges", "program": "dft", "known_error": "In our tests of r²SCAN on 200 measured infrared and Raman lines of 41 crystals, half of the frequencies were within 1.6% and nine in ten within 7%, soft ones worst, but no intensity was compared with a measurement."}, "notes": ["By symmetry, the optical modes are 24Ag + 15Bg, seen in Raman spectra alone; and 14Au + 22Bu, seen in infrared spectra alone.", "Only a few kinds of bond are examined in naming a mode's motion, so it may also stretch others.", "The lines are at their harmonic, transverse frequencies. Stability away from Γ wasn't calculated. Intensities are areas, averaged over directions and for a mole of the formula as it's written. A relative one has the largest as 100, and is null where symmetry forbids the line. Brackets give the direction of the field that is absorbed. Only the main shares of the kinetic energy are given.", "The values leave out spin–orbit coupling.", "The remaining notes are on the crystal's structure and ground state.", "The gap in r²SCAN is typically 20 to 30% too narrow, by our tests."], "caution": "Some of these results are doubtful; see the notes after them.", "values": {"infrared_active_lines": 36, "strongest_line_cm-1": 836, "its_intensity_km_per_mol": 1547, "total_intensity_km_per_mol": 11607, "highest_polar_longitudinal_frequency_cm-1": 1023, "lines": [{"frequency_cm-1": 44, "symmetry": "Bg", "relative_intensity": null, "raman_active": true, "kinetic_energy": "Hf 46%, O 44%"}, {"frequency_cm-1": 48, "symmetry": "Au (∥ b)", "relative_intensity": 0, "raman_active": false, "kinetic_energy": "O 53%, Hf 44%"}, {"frequency_cm-1": 70, "symmetry": "Bg", "relative_intensity": null, "raman_active": true, "kinetic_energy": "O 83%", "motion": "turns AsO₄ groups"}, {"frequency_cm-1": 81, "symmetry": "Bg", "relative_intensity": null, "raman_active": true, "kinetic_energy": "Hf 54%, As 30%, O 16%"}, {"frequency_cm-1": 92, "symmetry": "Ag", "relative_intensity": null, "raman_active": true, "kinetic_energy": "Hf 47%, As 30%, O 23%"}, {"frequency_cm-1": 93, "symmetry": "Bu (⊥ b)", "relative_intensity": 0, "raman_active": false, "kinetic_energy": "Hf 47%, As 28%, O 24%"}, {"frequency_cm-1": 98, "symmetry": "Au (∥ b)", "relative_intensity": 0, "raman_active": false, "kinetic_energy": "O 50%, As 27%, Hf 23%"}, {"frequency_cm-1": 106, "symmetry": "Bg", "relative_intensity": null, "raman_active": true, "kinetic_energy": "O 66%, Hf 28%", "motion": "turns AsO₄ groups"}, {"frequency_cm-1": 118, "symmetry": "Ag", "relative_intensity": null, "raman_active": true, "kinetic_energy": "Hf 61%, As 24%"}, {"frequency_cm-1": 128, "symmetry": "Ag", "relative_intensity": null, "raman_active": true, "kinetic_energy": "Hf 66%, As 18%, O 16%"}, {"frequency_cm-1": 132, "symmetry": "Bg", "relative_intensity": null, "raman_active": true, "kinetic_energy": "O 80%", "motion": "turns AsO₄ groups"}, {"frequency_cm-1": 137, "symmetry": "Bu (⊥ b)", "relative_intensity": 2, "raman_active": false, "kinetic_energy": "Hf 45%, O 33%, As 22%"}, {"frequency_cm-1": 139, "symmetry": "Ag", "relative_intensity": null, "raman_active": true, "kinetic_energy": "Hf 49%, O 27%, As 24%"}, {"frequency_cm-1": 151, "symmetry": "Bu (⊥ b)", "relative_intensity": 17, "raman_active": false, "kinetic_energy": "Hf 50%, O 31%, As 19%"}, {"frequency_cm-1": 158, "symmetry": "Ag", "relative_intensity": null, "raman_active": true, "kinetic_energy": "O 62%, As 23%, Hf 15%"}, {"frequency_cm-1": 171, "symmetry": "Bu (⊥ b)", "relative_intensity": 1, "raman_active": false, "kinetic_energy": "As 49%, O 36%", "motion": "shifts AsO₄ groups"}, {"frequency_cm-1": 191, "symmetry": "Bg", "relative_intensity": null, "raman_active": true, "kinetic_energy": "O 82%"}, {"frequency_cm-1": 194, "symmetry": "Ag", "relative_intensity": null, "raman_active": true, "kinetic_energy": "As 48%, O 42%", "motion": "shifts AsO₄ groups"}, {"frequency_cm-1": 200, "symmetry": "Au (∥ b)", "relative_intensity": 3, "raman_active": false, "kinetic_energy": "O 83%", "motion": "turns AsO₄ groups"}, {"frequency_cm-1": 205, "symmetry": "Ag", "relative_intensity": null, "raman_active": true, "kinetic_energy": "O 38%, As 32%, Hf 30%"}, {"frequency_cm-1": 212, "symmetry": "Au (∥ b)", "relative_intensity": 5, "raman_active": false, "kinetic_energy": "O 79%", "motion": "turns AsO₄ groups"}, {"frequency_cm-1": 218, "symmetry": "Bu (⊥ b)", "relative_intensity": 2, "raman_active": false, "kinetic_energy": "Hf 55%, O 39%"}, {"frequency_cm-1": 219, "symmetry": "Bu (⊥ b)", "relative_intensity": 16, "raman_active": false, "kinetic_energy": "Hf 40%, O 38%, As 23%"}, {"frequency_cm-1": 224, "symmetry": "Ag", "relative_intensity": null, "raman_active": true, "kinetic_energy": "Hf 78%"}, {"frequency_cm-1": 227, "symmetry": "Au (∥ b)", "relative_intensity": 8, "raman_active": false, "kinetic_energy": "O 82%", "motion": "turns AsO₄ groups"}, {"frequency_cm-1": 239, "symmetry": "Ag", "relative_intensity": null, "raman_active": true, "kinetic_energy": "O 87%", "motion": "turns AsO₄ groups"}, {"frequency_cm-1": 243, "symmetry": "Bu (⊥ b)", "relative_intensity": 6, "raman_active": false, "kinetic_energy": "O 72%, Hf 16%"}, {"frequency_cm-1": 247, "symmetry": "Au (∥ b)", "relative_intensity": 0, "raman_active": false, "kinetic_energy": "O 98%", "motion": "bends AsO₄ groups"}, {"frequency_cm-1": 251, "symmetry": "Bg", "relative_intensity": null, "raman_active": true, "kinetic_energy": "O 97%"}, {"frequency_cm-1": 263, "symmetry": "Au (∥ b)", "relative_intensity": 2, "raman_active": false, "kinetic_energy": "O 97%", "motion": "bends AsO₄ groups"}, {"frequency_cm-1": 264, "symmetry": "Bu (⊥ b)", "relative_intensity": 0, "raman_active": false, "kinetic_energy": "O 69%, As 27%", "motion": "turns AsO₄ groups"}, {"frequency_cm-1": 266, "symmetry": "Ag", "relative_intensity": null, "raman_active": true, "kinetic_energy": "O 54%, As 29%, Hf 17%"}, {"frequency_cm-1": 281, "symmetry": "Au (∥ b)", "relative_intensity": 65, "raman_active": false, "kinetic_energy": "O 85%", "motion": "bends AsO₄ groups"}, {"frequency_cm-1": 287, "symmetry": "Bg", "relative_intensity": null, "raman_active": true, "kinetic_energy": "O 95%"}, {"frequency_cm-1": 311, "symmetry": "Bg", "relative_intensity": null, "raman_active": true, "kinetic_energy": "O 75%, As 16%"}, {"frequency_cm-1": 319, "symmetry": "Au (∥ b)", "relative_intensity": 10, "raman_active": false, "kinetic_energy": "O 95%"}, {"frequency_cm-1": 321, "symmetry": "Bg", "relative_intensity": null, "raman_active": true, "kinetic_energy": "O 82%"}, {"frequency_cm-1": 330, "symmetry": "Au (∥ b)", "relative_intensity": 4, "raman_active": false, "kinetic_energy": "O 78%"}, {"frequency_cm-1": 336, "symmetry": "Bg", "relative_intensity": null, "raman_active": true, "kinetic_energy": "O 83%"}, {"frequency_cm-1": 336, "symmetry": "Bu (⊥ b)", "relative_intensity": 60, "raman_active": false, "kinetic_energy": "O 85%", "motion": "bends AsO₄ groups"}, {"frequency_cm-1": 366, "symmetry": "Ag", "relative_intensity": null, "raman_active": true, "kinetic_energy": "O 88%", "motion": "bends AsO₄ groups"}, {"frequency_cm-1": 367, "symmetry": "Au (∥ b)", "relative_intensity": 1, "raman_active": false, "kinetic_energy": "O 47%, As 40%"}, {"frequency_cm-1": 369, "symmetry": "Bu (⊥ b)", "relative_intensity": 13, "raman_active": false, "kinetic_energy": "O 87%", "motion": "bends AsO₄ groups"}, {"frequency_cm-1": 386, "symmetry": "Bg", "relative_intensity": null, "raman_active": true, "kinetic_energy": "O 65%, As 27%", "motion": "bends AsO₄ groups"}, {"frequency_cm-1": 393, "symmetry": "Ag", "relative_intensity": null, "raman_active": true, "kinetic_energy": "O 87%", "motion": "bends AsO₄ groups"}, {"frequency_cm-1": 393, "symmetry": "Au (∥ b)", "relative_intensity": 0, "raman_active": false, "kinetic_energy": "O 67%, As 25%", "motion": "bends AsO₄ groups"}, {"frequency_cm-1": 398, "symmetry": "Bg", "relative_intensity": null, "raman_active": true, "kinetic_energy": "O 67%, As 27%", "motion": "bends AsO₄ groups"}, {"frequency_cm-1": 403, "symmetry": "Bu (⊥ b)", "relative_intensity": 12, "raman_active": false, "kinetic_energy": "O 88%", "motion": "bends AsO₄ groups"}, {"frequency_cm-1": 423, "symmetry": "Ag", "relative_intensity": null, "raman_active": true, "kinetic_energy": "O 80%, As 19%", "motion": "bends AsO₄ groups"}, {"frequency_cm-1": 431, "symmetry": "Bu (⊥ b)", "relative_intensity": 18, "raman_active": false, "kinetic_energy": "O 68%, As 30%", "motion": "bends AsO₄ groups"}, {"frequency_cm-1": 451, "symmetry": "Ag", "relative_intensity": null, "raman_active": true, "kinetic_energy": "O 79%, As 20%", "motion": "bends AsO₄ groups"}, {"frequency_cm-1": 471, "symmetry": "Bu (⊥ b)", "relative_intensity": 0, "raman_active": false, "kinetic_energy": "O 72%, As 24%", "motion": "bends AsO₄ groups"}, {"frequency_cm-1": 479, "symmetry": "Ag", "relative_intensity": null, "raman_active": true, "kinetic_energy": "O 72%, As 24%", "motion": "bends AsO₄ groups"}, {"frequency_cm-1": 488, "symmetry": "Bu (⊥ b)", "relative_intensity": 16, "raman_active": false, "kinetic_energy": "O 95%", "motion": "stretches Hf–O"}, {"frequency_cm-1": 501, "symmetry": "Ag", "relative_intensity": null, "raman_active": true, "kinetic_energy": "O 96%", "motion": "stretches Hf–O"}, {"frequency_cm-1": 503, "symmetry": "Bu (⊥ b)", "relative_intensity": 57, "raman_active": false, "kinetic_energy": "O 77%, As 22%", "motion": "bends AsO₄ groups"}, {"frequency_cm-1": 510, "symmetry": "Ag", "relative_intensity": null, "raman_active": true, "kinetic_energy": "O 78%, As 21%", "motion": "bends AsO₄ groups"}, {"frequency_cm-1": 609, "symmetry": "Bu (⊥ b)", "relative_intensity": 65, "raman_active": false, "kinetic_energy": "O 94%", "motion": "stretches Hf–O"}, {"frequency_cm-1": 692, "symmetry": "Ag", "relative_intensity": null, "raman_active": true, "kinetic_energy": "O 98%", "motion": "stretches Hf–O"}, {"frequency_cm-1": 782, "symmetry": "Bu (⊥ b)", "relative_intensity": 36, "raman_active": false, "kinetic_energy": "O 87%", "motion": "stretches As–O antisymmetrically"}, {"frequency_cm-1": 813, "symmetry": "Ag", "relative_intensity": null, "raman_active": true, "kinetic_energy": "O 89%", "motion": "stretches As–O antisymmetrically"}, {"frequency_cm-1": 830, "symmetry": "Ag", "relative_intensity": null, "raman_active": true, "kinetic_energy": "O 85%", "motion": "stretches As–O antisymmetrically"}, {"frequency_cm-1": 835, "symmetry": "Bg", "relative_intensity": null, "raman_active": true, "kinetic_energy": "O 83%, As 17%", "motion": "stretches As–O antisymmetrically"}, {"frequency_cm-1": 836, "symmetry": "Au (∥ b)", "relative_intensity": 100, "raman_active": false, "kinetic_energy": "O 83%, As 17%", "motion": "stretches As–O antisymmetrically"}, {"frequency_cm-1": 844, "symmetry": "Bu (⊥ b)", "relative_intensity": 45, "raman_active": false, "kinetic_energy": "O 86%", "motion": "stretches As–O antisymmetrically"}, {"frequency_cm-1": 863, "symmetry": "Ag", "relative_intensity": null, "raman_active": true, "kinetic_energy": "O 87%", "motion": "stretches As–O antisymmetrically"}, {"frequency_cm-1": 896, "symmetry": "Bu (⊥ b)", "relative_intensity": 26, "raman_active": false, "kinetic_energy": "O 92%", "motion": "stretches As–O"}, {"frequency_cm-1": 896, "symmetry": "Bg", "relative_intensity": null, "raman_active": true, "kinetic_energy": "O 82%, As 18%", "motion": "stretches As–O antisymmetrically"}, {"frequency_cm-1": 898, "symmetry": "Au (∥ b)", "relative_intensity": 100, "raman_active": false, "kinetic_energy": "O 82%, As 18%", "motion": "stretches As–O antisymmetrically"}, {"frequency_cm-1": 909, "symmetry": "Ag", "relative_intensity": null, "raman_active": true, "kinetic_energy": "O 93%", "motion": "stretches As–O"}, {"frequency_cm-1": 913, "symmetry": "Bu (⊥ b)", "relative_intensity": 28, "raman_active": false, "kinetic_energy": "O 94%", "motion": "stretches As–O"}, {"frequency_cm-1": 945, "symmetry": "Bu (⊥ b)", "relative_intensity": 11, "raman_active": false, "kinetic_energy": "O 96%", "motion": "stretches As–O"}, {"frequency_cm-1": 954, "symmetry": "Ag", "relative_intensity": null, "raman_active": true, "kinetic_energy": "O 99%", "motion": "stretches As–O symmetrically"}, {"frequency_cm-1": 984, "symmetry": "Bu (⊥ b)", "relative_intensity": 16, "raman_active": false, "kinetic_energy": "O 93%", "motion": "stretches As–O"}, {"frequency_cm-1": 988, "symmetry": "Ag", "relative_intensity": null, "raman_active": true, "kinetic_energy": "O 94%", "motion": "stretches As–O"}]}, "structure": {"cell": {"a": 13.953, "b": 6.828, "c": 10.357, "beta": 132.37}, "sites": [["Hf", "4i", 0.0448, 0, 0.3603], ["Hf", "4i", 0.1496, 0, 0.0937], ["As", "4i", 0.2513, 0, 0.8386], ["As", "4i", 0.3736, 0, 0.5437], ["O", "4i", 0.0421, 0, 0.1569], ["O", "4i", 0.1113, 0, 0.6242], ["O", "4i", 0.168, 0, 0.9058], ["O", "4i", 0.2446, 0, 0.5271], ["O", "4i", 0.3222, 0, 0.3429], ["O", "8j", 0.0363, 0.2998, 0.3498], ["O", "8j", 0.1588, 0.3012, 0.0952]], "relaxed_in": "r²SCAN", "starting_structure": "a guess, made by putting other elements into another crystal's structure, and relaxing or resizing it with learned potentials"}, "ground_state": {"method": "r²SCAN", "program": "dft", "energy_above_hull_meV_per_atom": 0, "magnetic_order": "none"}, "notes_on_the_results": {"notes": ["The second strongest line, at 898 cm⁻¹, is 100% as strong as the strongest, so a small error could make them change places.", "The Born charges, as means over directions and each element's atoms, are 5.32 for Hf, 4.05 for As and −2.08 for O. A line's dipole needn't follow from the mean Born charges, since their principal values run from −3.98 to −1.02 for O."]}, "run_times": {"this_property": ["r²SCAN DFPT Γ-point phonons, permittivity and Born charges with their ground state (26 atoms, 36 k-points, further k-points of its own for the field's response): 4.1 min on 16 vCPUs (Intel Xeon)."]}}